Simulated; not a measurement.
{"solid": "Ta3P", "about": "A crystal that was tested as a rival to conductors in their atomic layer deposition. It may be unstable, or no solid at these temperatures. It was relaxed from 2 structures of databases, of which the lowest goes on, with no shaking. No other forms were searched, so this needn't be the lowest or the usual one.", "method": "Plane-wave PAW DFT, with no Hubbard U or spin–orbit coupling. rev-vdW-DF2 made the structures, and the other functionals are single points on those. Each energy had a search for lower electronic states, and is extrapolated to no smearing. optB88-vdW is close kin to rev-vdW-DF2, so their agreement shows little, and RPBE has no dispersion, which leaves layered and molecular crystals strained or unbound. Every functional's thermal terms come from rev-vdW-DF2's harmonic phonons (by phonopy), at a fixed volume, with no electronic, magnetic or configurational entropy. Melting, sublimation and other changes of phase are ignored.", "lab_check": "This sort of solid hasn't been checked against measurements here.", "formation_in_eV_an_atom": {"from": "solid Ta and black phosphorus", "static_energy": {"rev-vdW-DF2": -0.602, "r²SCAN+rVV10": -0.683, "optB88-vdW": -0.56, "RPBE": -0.602}, "agreement_on_that": "The methods agree on the sign, and range over 0.12 eV an atom, or 20% of their mean.", "enthalpy_at_298_K": {"rev-vdW-DF2": -0.6, "r²SCAN+rVV10": -0.682, "optB88-vdW": -0.558, "RPBE": -0.601}, "free_energy_at_200_°C": {"rev-vdW-DF2": -0.578, "r²SCAN+rVV10": -0.659, "optB88-vdW": -0.536, "RPBE": -0.578}, "free_energy_at_300_°C": {"rev-vdW-DF2": -0.573, "r²SCAN+rVV10": -0.654, "optB88-vdW": -0.531, "RPBE": -0.573}, "free_energy_at_400_°C": {"rev-vdW-DF2": -0.568, "r²SCAN+rVV10": -0.65, "optB88-vdW": -0.526, "RPBE": -0.568}}, "in_rev-vdW-DF2": {"space_group": "P4_2/nbc (133)", "volume_in_Å³_an_atom": 16.26, "shortest_distances_in_Å": {"P–Ta": 2.572, "Ta–Ta": 2.665}, "structure": {"cell": {"a_Å": 10.178, "b_Å": 10.178, "c_Å": 5.025, "alpha": 90.0, "beta": 90.0, "gamma": 90.0}, "fractional_positions": "Ta 0.5926 0.9074 0.5000; Ta 0.4074 0.9074 0.0000; Ta 0.0926 0.5926 0.5000; Ta 0.6463 0.5000 0.2500; Ta 0.2991 0.7991 0.5000; Ta 0.4074 0.0926 0.5000; Ta 0.0000 0.8537 0.7500; Ta 0.5926 0.0926 0.0000; Ta 0.2991 0.2009 0.0000; Ta 0.5000 0.6463 0.7500; Ta 0.7991 0.2991 0.0000; Ta 0.2009 0.2991 0.5000; Ta 0.8537 0.0000 0.2500; Ta 0.2009 0.7009 0.0000; Ta 0.9074 0.5926 0.0000; Ta 0.5000 0.3537 0.7500; Ta 0.7991 0.7009 0.5000; Ta 0.1463 0.0000 0.2500; Ta 0.7009 0.2009 0.5000; Ta 0.0926 0.4074 0.0000; Ta 0.3537 0.5000 0.2500; Ta 0.9074 0.4074 0.5000; Ta 0.7009 0.7991 0.0000; Ta 0.0000 0.1463 0.7500; P 0.7928 0.0000 0.7500; P 0.2928 0.5000 0.7500; P 0.0000 0.2072 0.2500; P 0.0000 0.7928 0.2500; P 0.2072 0.0000 0.7500; P 0.5000 0.7072 0.2500; P 0.5000 0.2928 0.2500; P 0.7072 0.5000 0.7500"}, "other_forms": [{"space_group": "P4_2/nbc (133)", "higher_by_eV_an_atom": 0.0}], "phonons": {"atoms_in_the_supercell": 64, "highest_in_cm⁻¹_with_no_LO–TO_splitting": 386, "zero_point_energy_in_eV_an_atom": 0.034, "entropy_at_298_K_in_J/K_a_mole_of_formula_units": 130.3}}, "run_times": ["rev-vdW-DF2 relaxation of a crystal, 2 runs (32 atoms): 28 to 45 s each on 16 vCPUs (AMD EPYC).", "rev-vdW-DF2 single point, with a search for lower electronic states, 2 runs (32 atoms): 74 to 80 s each on 16 vCPUs (AMD EPYC).", "r²SCAN+rVV10 single point, with a search for lower electronic states (32 atoms): 160 s on 16 vCPUs (AMD EPYC).", "optB88-vdW single point, with a search for lower electronic states (32 atoms): 80 s on 16 vCPUs (AMD EPYC).", "RPBE single point, with a search for lower electronic states (32 atoms): 62 s on 16 vCPUs (AMD EPYC).", "rev-vdW-DF2 forces for phonopy's finite displacements, in the DFT code (64 atoms): 246 s on 16 vCPUs (AMD EPYC)."]}